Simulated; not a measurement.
{"formula": "Y10Ga3As3", "space_group": "P-62m", "property": "magnetic ordering temperature, exchange couplings and magnons", "method": {"name": "r²SCAN linear response, with a classical Monte Carlo", "program": "The DFT code and UppASD 6.0.2"}, "notes": ["The spins are turned slightly, with all the electrons free to relax, and the energy is mapped on E = −Σ J e·e over pairs of unit vectors, so a positive J favours parallel spins.", "The model leaves out anisotropy, which can hold a collinear order against a small gain.", "The Curie–Weiss temperature is much rougher than an ordering temperature, and can have the wrong sign where couplings compete.", "A coupling's neighbours are the number of such pairs that an atom of its first site has, on average.", "An element's sites are numbered as they come in the structure."], "caution": "Some of these results are doubtful; see the notes after them.", "structure": {"cell": {"a": 8.499, "c": 6.442}, "sites": [["Y", "3f", 0.2412, 0, 0], ["Y", "3g", 0.7566, 0, 0.5], ["Y", "4h", "1/3", "2/3", 0.2478], ["Ga", "3f", 0.6046, 0, 0], ["As", "3g", 0.391, 0, 0.5]], "relaxed_in": "r²SCAN", "starting_structure": "a guess, made by putting other elements into a known structure and scaling its cell"}, "values": {"curie_temperature_K": null, "mean_field_temperature_K": null, "curie_weiss_temperature_K": 53, "model_keeps_the_order": false, "magnon_bandwidth_meV": null, "mean_spins_with_what_they_induce_μB": {"Y2": 0.24, "Y3": 0.15}, "chief_couplings": [{"pair": "Y3–Y3", "distance_Å": 3.19, "neighbours": 1, "J_meV": 0.45}, {"pair": "Y3–Y3", "distance_Å": 3.25, "neighbours": 1, "J_meV": 1.59}, {"pair": "Y3–Y3", "distance_Å": 4.91, "neighbours": 3, "J_meV": 0.51}, {"pair": "Y2–Y2", "distance_Å": 3.58, "neighbours": 2, "J_meV": 3.64}, {"pair": "Y2–Y2", "distance_Å": 8.5, "neighbours": 2, "J_meV": -0.73}, {"pair": "Y2–Y2", "distance_Å": 8.5, "neighbours": 4, "J_meV": 0.28}, {"pair": "Y2–Y3", "distance_Å": 3.66, "neighbours": 4, "J_meV": 2.37}, {"pair": "Y2–Y3", "distance_Å": 5.57, "neighbours": 4, "J_meV": 0.51}, {"pair": "Y2–Y3", "distance_Å": 5.83, "neighbours": 4, "J_meV": -0.22}]}, "ground_state": {"method": "r²SCAN", "program": "dft", "energy_above_hull_meV_per_atom": 32, "magnetic_order": "ferromagnetic", "kind_of_order_is_decided_in_this_method": false}, "notes_on_the_results": {"notes": ["No d or f shell in it has a moment of over 0.25 μB, so the model takes the atoms with the largest moments for its spins. Such moments needn't act as rigid spins, so its temperatures may be far off.", "In this calculation it is a metal.", "All of one atom's couplings add up to: Y2 +16.9, Y3 +10.5 meV. The model fades them out between 12 and 24 Å, and each sum is of the faded ones, though the chief couplings are given whole.", "Cooled in UppASD, the model ends in a spiral with a period of about 33 Å, 0.55 meV per spin below this order. That gain is 7.6% of the cooled state's energy. In that state the Y2–Y3 pairs at 3.66 Å that are parallel in this order have a mean cosine of +0.93, and the Y2–Y2 pairs at 8.50 Å that are parallel in this order have a mean cosine of +0.45.", "In a classical Monte Carlo (UppASD) the cooled state orders at 27 K, against 58 K in mean field. Since that state isn't the collinear order that was calculated, neither of its temperatures is given as a value. Couplings from small turns may not hold so far from the calculated order, so they suggest only that turning some spins would lower it. Moments this small change their size as they turn, which the model leaves out, so the temperatures may be wrong by a factor of two or more.", "The response is on a k-mesh of 288 points, with a smearing of 0.1 eV.", "A metal's distant couplings converge slowly. In our test on 142 metals of up to 16 atoms, by the force theorem, a k-mesh 1.5 times as fine, with the couplings faded out by 36 Å, changed the mean-field temperature by a median 1%. It changed those stiffnesses and magnon speeds that we would give as values by a median 3%, and one in ten by over 14%, and it reversed the order's stability against small turns in 9 of the metals.", "The remaining notes are on the crystal's structure and ground state.", "The magnetic order is undecided, since the lowest states are too close to rank with confidence. DFT often gives a metal weak moments that the real one lacks, so this one's may not be real."]}, "run_times": {"this_property": ["r²SCAN single point (16 atoms, 80 k-points, spin-polarised, light settings): 59 s on 4 vCPUs (Intel Xeon).", "r²SCAN single point with exchange couplings (16 atoms, 288 k-points, spin-polarised): 30 min on 60 vCPUs (Intel Xeon).", "UppASD, classical Heisenberg Monte Carlo temperature scan with the model's ground state (7 spins and 3,529 couplings per cell, supercells of some thousands of spins): 9.7 min on 2 vCPUs (AMD EPYC).", "Together these used 31 vCPU-hours."]}}